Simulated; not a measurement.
{"formula": "Ba2SrSb2", "space_group": "P-3m1", "property": "effective masses", "method": {"name": "r²SCAN+rVV10 without spin–orbit coupling or phonons, as the bare bands' conductivity masses, averaged over each edge's carriers at 300 K", "program": "The DFT code and BoltzTraP2 26.3.1", "known_error": "In our tests against HSE06 with spin–orbit coupling, r²SCAN's mean masses were 8% off for the electrons of 12 semiconductors and 13% off for the holes of nine, which were mostly too light."}, "notes": ["A carrier's mass is the harmonic mean over directions.", "The distance to the next band is the least at one k-point, among the states within 0.1 eV of the edge.", "Spin–orbit coupling on its heavy atoms can change the masses markedly."], "caution": "The crystal's structure or ground state is in some doubt; see the notes after the results.", "structure": {"cell": {"a": 5.769, "c": 7.328}, "sites": [["Ba", "2d", "1/3", "2/3", 0.3037], ["Sr", "1a", 0, 0, 0], ["Sb", "2d", "1/3", "2/3", 0.796]], "relaxed_in": "r²SCAN+rVV10", "starting_structure": "a guess, made by putting other elements into another crystal's structure, and relaxing or resizing it with learned potentials"}, "values": {"electron_mass_mₑ": 0.41, "electron_masses_by_direction_mₑ": {"in the ab plane": 0.4, "along c": 0.41}, "electron_density_of_states_mass_mₑ": 0.63, "effective_density_of_conduction_states_at_300_K_per_cm3": 1.2e+19, "conduction_bottom_at": "K", "distance_to_the_next_conduction_band_eV": 1.09, "hole_mass_mₑ": 0.4, "hole_masses_by_direction_mₑ": {"in the ab plane": 1.2, "along c": 0.17}, "hole_density_of_states_mass_mₑ": 0.57, "effective_density_of_valence_states_at_300_K_per_cm3": 1.1e+19, "valence_top_at": "Γ", "distance_to_the_next_valence_band_eV": 1.06}, "ground_state": {"method": "r²SCAN+rVV10", "program": "dft", "energy_above_hull_meV_per_atom": 55, "magnetic_order": "none"}, "notes_on_the_results": {"notes": ["The remaining notes are on the crystal's structure and ground state.", "In r²SCAN+rVV10, a gap as narrow as this crystal's is often half the real one, or less."]}, "run_times": {"this_property": ["r²SCAN+rVV10 single point with band energies, 2 runs (5 atoms, 144 k-points): 7 s (bands at 38 k-points) and 14 s (bands at 126 k-points) on 4 vCPUs (AMD EPYC).", "r²SCAN+rVV10 single point with band energies, 4 runs (5 atoms, 144 k-points): from 5 s (bands at 191 k-points) to 8 s (bands at 320 k-points) on 16 vCPUs (AMD EPYC), summing to 24 s.", "BoltzTraP2, band interpolation and Boltzmann transport (5 atoms, 2 bands, 450 irreducible k-points): 15 s on 4 vCPUs (AMD EPYC).", "Together these used 8.8 vCPU-minutes."]}}